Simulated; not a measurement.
{"formula": "VRuB", "space_group": "P-62m", "property": "plasma frequency and Fermi velocity", "method": {"name": "r²SCAN", "program": "The DFT code and BoltzTraP2 26.3.1", "known_error": "In our tests on 28 metals, its plasma frequencies missed the measured ones by 13% in the median and were mostly too high, most of all in the magnets Fe and FeSn, at 1.7 and 2.6 times the measured."}, "notes": ["BoltzTraP2 interpolated the bands from 192 irreducible k-points. The sums over the Fermi surface are at 300 K, without spin–orbit coupling. The plasma frequency is Drude's, unscreened. All electrons are taken to have one mean free path λ, which isn't calculated. Correlations that make electrons heavier are left out.", "These are the figures of the magnetic order that is given, and can change much with that order."], "caution": "The crystal's structure or ground state is in some doubt; see the notes after the results.", "values": {"plasma_frequency_eV": 2.61, "rms_fermi_velocity_1e5_m_per_s": 2.5, "resistivity_times_mean_free_path_1e-16_ohm_m2": 19.7, "lowest_plasma_frequency_eV": 2.04, "highest_plasma_frequency_eV": 3.47, "resistivity_times_mean_free_path_along_best_axis_1e-16_ohm_m2": 12.7, "resistivity_times_mean_free_path_along_worst_axis_1e-16_ohm_m2": 27.2, "spin_polarisation_of_current_percent": 40}, "structure": {"cell": {"a": 6.191, "c": 2.912}, "sites": [["V", "3f", 0.4077, 0, 0], ["Ru", "3g", 0.7423, 0, 0.5], ["B", "1a", 0, 0, 0], ["B", "2d", "1/3", "2/3", 0.5]], "relaxed_in": "r²SCAN", "starting_structure": "a guess, made by putting other elements into a known structure and scaling its cell"}, "ground_state": {"method": "r²SCAN", "program": "dft", "energy_above_hull_meV_per_atom": 94, "magnetic_order": "ferromagnetic", "kind_of_order_is_decided_in_this_method": false}, "notes_on_the_results": {"notes": ["The plasma frequency is 2.04 eV in the ab plane and 3.47 along c, with a root mean square of 2.61.", "The resistivity times λ is 27.2 × 10⁻¹⁶ Ω m² in the ab plane and 12.7 along c, with a harmonic mean of 19.7.", "The mean plasma frequency is 2.19 eV for the majority spin and 1.43 eV for the minority spin, which add in squares. In these sums the two spins have 0.33 and 0.12 states per eV and atom, with root-mean-square velocities of 2.44 and 2.66 × 10⁵ m/s. With one relaxation time, the current's spin polarisation is 40%, in favour of the majority spin.", "The remaining notes are on the crystal's structure and ground state.", "The magnetic order is undecided, since the lowest states are too close to rank with confidence. DFT often gives a metal weak moments that the real one lacks, so this one's may not be real."]}, "run_times": {"this_property": ["r²SCAN single point with band energies, 3 runs (9 atoms, 1,088 k-points, spin-polarised): from 12 s (bands at 90 k-points) to 27 s (bands at 320 k-points) on 16 vCPUs (AMD EPYC), summing to 56 s.", "BoltzTraP2, band interpolation and Boltzmann transport, 2 runs (9 atoms): 5 s (14 bands, 90 irreducible k-points) and 5 s (13 bands, 192 irreducible k-points) on 4 vCPUs (AMD EPYC).", "Together these used 16 vCPU-minutes."]}}